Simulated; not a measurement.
{"formula": "BaY2MnS5", "space_group": "I4/mcm", "property": "magnetic ground state among collinear orders", "method": {"name": "r²SCAN", "program": "dft", "known_error": "On insulators without a U in our tests, it told rightly whether a magnet has a net moment or is an antiferromagnet in 124 of 135, missed measured ordered moments by 0.4 μB on average, and gave an order to 9 of 22 that really have none. Its competing phases and elements may have used any of our builds. Put on one zero, their energies agreed within 0.13 meV per atom in nine of ten, but about one magnetic run in fifty ended in another state."}, "notes": ["The moments are spins alone, and a site's is that within a sphere whose radius is about 0.4 of its atom's shortest bond.", "A label such as S2 counts that element's sites, in the structure's order."], "caution": "Some of these results are doubtful; see the notes after them.", "values": {"magnetic_order": "antiferromagnetic", "kind_of_order_is_decided_in_this_method": true, "net_moment_μB_per_formula_unit": 0.0, "site_moments_μB": {"Mn": [3.99, -3.99], "S2": [0.04, -0.04]}, "list_of_orders": [{"order": "the ground state's order (spins opposed in all of the Mn–Mn pairs at 5.46 Å and all at 6.82 Å)", "energy_meV_per_magnetic_atom": -30}, {"order": "spins opposed in half of the Mn–Mn pairs at 5.46 Å and all at 6.82 Å", "energy_meV_per_magnetic_atom": -21}, {"order": "spins opposed in none of the Mn–Mn pairs at 5.46 Å and all at 6.82 Å", "energy_meV_per_magnetic_atom": -17.9}, {"order": "spins opposed in half of the Mn–Mn pairs at 5.46 Å and half at 6.82 Å", "energy_meV_per_magnetic_atom": -15.5}, {"order": "parallel spins", "energy_meV_per_magnetic_atom": 0}]}, "structure": {"cell": {"a": 7.721, "c": 13.65}, "sites": [["Ba", "4a", 0, 0, 0.25], ["Y", "8h", 0.1621, 0.6621, 0], ["Mn", "4b", 0, 0.5, 0.25], ["S", "4c", 0, 0, 0], ["S", "16l", 0.1508, 0.6508, 0.3706]], "relaxed_in": "r²SCAN", "starting_structure": "a guess, made by putting other elements into another crystal's structure, and relaxing or resizing it with learned potentials"}, "ground_state": {"method": "r²SCAN", "program": "dft", "energy_above_hull_meV_per_atom": 78}, "notes_on_the_results": {"notes": ["By their coarse meshes of k-points, the list's energies can be several meV off.", "Spins are opposed in all of the Mn–Mn pairs at 5.46 Å and in all at 6.82 Å. The spins form alternating (101) layers, 3.4 Å apart.", "This is the lowest state found from seven collinear starts. The list's distances and energies, per Mn, are from rougher runs with fewer k-points, on the structure relaxed from parallel spins. With the full k-points, and relaxed only where that promised a gain, this state lies 30 meV per Mn below parallel spins. Relaxing this order promised next to no gain, so its structure is the one to which the parallel start relaxed. The list leaves out further states, from −12.6 up.", "Without a U, the gap in r²SCAN of a compound with moments on an open d shell can be several times too narrow."]}}